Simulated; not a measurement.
{"material": "P6₃/mmc Mg(10-11) on P-3m1 AgScSe₂(10-12)", "family": "metals on semiconductors and insulators", "design": {"substrate": "AgScSe2", "film": "Mg", "fit": 1}, "method": "One abrupt interface between two stoichiometric slabs in vacuum, at 0 K, with the film strained to the substrate. Indices are on the axes of each space group's standard setting. Each crystal was relaxed beforehand in r²SCAN+rVV10 in VASP. The learned potential PET-MAD ranked its faces and endings, and with D3 chose the arrangement, and but for magnetic metals and some other magnets set the film's thinning and inner displacements and each slab's far face, which DFT holds as they are. r²SCAN+rVV10 in our DFT code (PAW, 480 eV, dipole correction) relaxed up to 6 Å on each side of the interface, and the same atoms of each slab alone, for up to three pairs of endings. The values are those of the pair with the highest work of separation less the cost of its two cuts, which is the potential's less what the bare slabs gain in DFT. Band edges are those of the unstrained bulk crystals in HSE06, plus any spin–orbit shift from r²SCAN in VASP, lined up by the atoms' potentials in each slab's middle, and followed to the interface along any field there.", "check_against_measurements": {"summary": "The barriers were compared with published measurements on 249 pairs, whatever face was measured and with a pair's two barriers related by its measured gap, and were 0.45 eV off for electrons and 0.53 for holes (root mean square), with the largest misses on wide gaps. Their differences between two substrates under one metal beat predicting none, though for electrons only narrowly without the gaps of over 5 eV, but those between two metals on one substrate didn't: they were 0.44 eV off against 0.38, though 70% of those measured at 0.2 eV or more had the right sign. The works were compared with those of 62 pairs, mostly from liquid drops on ceramics or glass and then raised by 28% (the median by which the solid metals' calculated surface energies exceed their liquids' measured surface tensions), and were 0.76 J/m² too high on average, most of all on nitrides, SiC and diamond, and their differences were worse than predicting none (1.04 against 0.54 J/m²). The dipole is unchecked. Where two metals' barriers were calculated to differ by 0.65 eV or more, the measured difference was typically a third of that, so a ranking of metals is the calculation's, and may not hold in real contacts. The 25 electron barriers that were calculated at 0.6 eV or less, with 1.5 eV or more for holes, were 0.5 eV too low on average. About a fifth of the library was added after this comparison: most of its magnets, ordered alloys and semimetals, every crystal of over 24 atoms, and those with Pr, Nd or a noble gas. Eleven electron barriers with those metals, seven of them Cr's, were then 0.77 eV off, or 0.43 without Cr on BN, which was 2.2 eV too low. Three more were stopped unfinished.", "properties": {"electron barrier": {"bar": "missed, with an error in a change of substrate of 0.63 eV, against a bar of 0.40 and 1.31 for predicting no change", "least_change_taken_as_resolved": "0.65 eV"}, "hole barrier": {"bar": "missed, with an error in a change of substrate of 0.80 eV, against a bar of 0.40 and 1.71 for predicting no change", "least_change_taken_as_resolved": "0.8 eV"}}, "failed": {"a barrier's change between two metals on one substrate": "an error of 0.44 eV, against a bar of 0.40 and 0.38 for predicting no change", "work of separation": "an error in a change of 1.04 J/m², against a bar of 0.45 and 0.54 for predicting no change"}}, "known_limit": "Against measurements of liquid metals on crystals with a gap, this method's works of separation did worse than predicting no change. They are those of ideal, clean faces, and can be many times the measured ones, above all on diamond, SiC and nitrides.", "warnings": ["Nothing tests how far the two crystals would react in time, or whether this interface could be grown. Other faces, endings or oxygen contents can give very different values."], "caution": "Some of these results are doubtful; see the notes after them.", "substrate": {"formula": "AgScSe2", "space_group": "P-3m1", "lattice_lengths_A": [3.885, 3.885, 6.591], "face": "(10-12)", "cells_in_the_ending": 1, "outer_planes_before_relaxing": "Se, AgSc at 0.3 Å, Se at 0.6 Å, Se at 2.4 Å", "on_the_relaxed_bare_face": "each element's outermost atom lies at a depth of 0.0 Å for Se, 0.4 Å for Sc and 0.8 Å for Ag", "hse06_gap_eV": 1.35, "r2scan_rvv10_gap_without_spin_orbit_coupling_eV": 0.91, "spin_orbit_coupling_included": true, "bare_ionisation_energy_eV": 5.36, "bare_electron_affinity_eV": 4.01}, "film": {"formula": "Mg", "space_group": "P6_3/mmc", "lattice_lengths_A": [3.142, 3.142, 5.236], "face": "(10-11)", "cells_in_the_ending": 1, "outer_planes_before_relaxing": "Mg, Mg at 0.4 Å, Mg at 2.4 Å, Mg at 2.8 Å", "note": "The lattice lengths are the unstrained crystal's, and the bare levels the strained film's.", "bare_work_function_eV": 3.86}, "fit": "6 cells of Mg(10-11) on 3 of AgScSe₂(10-12), with [1-210] along [10-1-1], in 109.8 Å² and 180 atoms; the film is strained by −0.1% and −1.2% in the plane and +0.5% along its normal", "values": {"electron_barrier_eV": 0.27, "hole_barrier_eV": 1.08, "work_of_separation_J_per_m2": 1.04, "shortest_distance_across_A": 2.63, "interface_dipole_eV": -0.42}, "standard_errors": {"electron_barrier_eV": 0.2, "hole_barrier_eV": 0.2, "interface_dipole_eV": 0.2}, "definitions": {"electron_barrier_eV": "The substrate's conduction edge less the Fermi level.", "hole_barrier_eV": "The Fermi level less the substrate's valence edge.", "work_of_separation_J_per_m2": "The energy to part the interface into two relaxed slabs, with the film still strained.", "shortest_distance_across_A": "The shortest distance between an atom of the substrate and one of the film.", "interface_dipole_eV": "How far joining raises the film's levels against the substrate's, from where a common vacuum level puts them.", "standard_errors": "Rough allowances for tied endings, a field in a slab, charge in r²SCAN's bands or a semimetal's gap on the k-mesh. They aren't statistical, and leave out the method's own error."}, "search": ["the learned potential PET-MAD, with D3's dispersion, relaxed 32 placings, and has a work of separation of 1.13 J/m² for this one", "AgScSe₂ ends, before relaxing and in one cell of its face, in Se, AgSc at 0.3 Å, Se at 0.6 Å, Se at 2.4 Å", "Mg ends, before relaxing and in one cell of its face, in Mg, Mg at 0.4 Å, Mg at 2.4 Å, Mg at 2.8 Å"], "other_endings": [], "bonding": "shortest distance across 2.63 Å (Mg–Se, the film's atom first); contacts within 1.17 times their covalent radii and 0.7 Å of both atoms' shortest: Mg–Se 8.2 per nm² at 2.63–2.87 Å, Mg–Ag 8.2 per nm² at 2.73–2.86 Å, Mg–Sc 4.6 per nm² at 3.07–3.39 Å", "structure": {"cell_A": [[0.0, 9.419, 0.0], [-11.655, 0.0, 0.0], [0.0, 0.0, 48.0]], "symbols": "Se Ag Sc Se Se Ag Sc Se Se Ag Sc Se Se Ag Sc Se Se Ag Sc Se Se Ag Sc Se Se Ag Sc Se Se Ag Sc Se Se Ag Sc Se Se Ag Sc Se Se Ag Sc Se Se Ag Sc Se Se Ag Sc Se Se Ag Sc Se Se Ag Sc Se Se Ag Sc Se Se Ag Sc Se Se Ag Sc Se Se Ag Sc Se Se Ag Sc Se Se Ag Sc Se Se Ag Sc Se Se Ag Sc Se Se Ag Sc Se Se Ag Sc Se Se Ag Sc Se Se Ag Sc Se Se Ag Sc Se Se Ag Sc Se Se Ag Sc Se Mg Mg Mg Mg Mg Mg Mg Mg Mg Mg Mg Mg Mg Mg Mg Mg Mg Mg Mg Mg Mg Mg Mg Mg Mg Mg Mg Mg Mg Mg Mg Mg Mg Mg Mg Mg Mg Mg Mg Mg Mg Mg Mg Mg Mg Mg Mg Mg Mg Mg Mg Mg Mg Mg Mg Mg Mg Mg Mg Mg", "substrate_atoms": 120, "positions_from_the_learned_potential_A": [[-5.83, 3.78, 7.07], [-5.83, 6.94, 7.76], [-7.77, 1.99, 7.53], [-5.83, 0.11, 7.43], [-7.77, 6.16, 9.45], [-7.78, 9.02, 9.57], [-5.83, 4.29, 9.68], [-7.77, 2.42, 10.09], [-5.83, 8.6, 11.77], [-5.83, 2.01, 12.09], [-7.77, 6.72, 12.09], [-5.83, 4.85, 12.4], [-3.89, 1.58, 14.13], [-7.77, 4.42, 14.44], [-5.83, 9.13, 14.44], [-7.77, 7.25, 14.75], [-5.83, 3.99, 16.48], [-5.83, 6.82, 16.8], [-7.77, 2.11, 16.8], [-5.83, 0.23, 17.11], [-3.89, 6.39, 18.84], [-7.77, 9.22, 19.15], [-5.83, 4.51, 19.15], [-7.77, 2.64, 19.46], [-5.83, 8.8, 21.19], [-5.83, 2.21, 21.5], [-7.77, 6.92, 21.5], [-5.83, 5.04, 21.82], [-3.89, 1.78, 23.54], [-7.77, 4.61, 23.86], [-5.83, 9.32, 23.86], [-7.76, 7.46, 24.18], [-5.85, 4.19, 25.81], [-5.78, 7.11, 26.31], [-7.77, 2.24, 26.19], [-5.81, 0.46, 26.61], [-4.0, 6.55, 28.61], [-9.72, 9.03, 29.16], [-5.93, 4.74, 28.32], [-7.8, 2.91, 28.96], [-1.94, 3.78, 7.07], [-1.95, 6.94, 7.76], [-3.89, 1.99, 7.53], [-1.94, 0.11, 7.43], [-3.89, 6.16, 9.45], [-3.89, 9.02, 9.57], [-1.94, 4.29, 9.68], [-3.88, 2.42, 10.09], [-1.94, 8.6, 11.77], [-1.94, 2.01, 12.09], [-3.89, 6.72, 12.09], [-1.94, 4.85, 12.4], [-0.0, 1.58, 14.13], [-3.89, 4.42, 14.44], [-1.94, 9.13, 14.44], [-3.89, 7.25, 14.75], [-1.94, 3.99, 16.48], [-1.94, 6.82, 16.8], [-3.89, 2.11, 16.8], [-1.94, 0.23, 17.11], [-0.0, 6.39, 18.84], [-3.89, 9.22, 19.15], [-1.94, 4.51, 19.15], [-3.89, 2.64, 19.46], [-1.94, 8.8, 21.19], [-1.94, 2.21, 21.5], [-3.89, 6.92, 21.5], [-1.94, 5.04, 21.82], [-0.0, 1.78, 23.54], [-3.89, 4.61, 23.86], [-1.94, 9.32, 23.86], [-3.9, 7.45, 24.21], [-1.97, 4.19, 25.88], [-2.01, 7.0, 26.15], [-3.92, 2.28, 26.16], [-1.96, 0.46, 26.54], [-0.03, 6.61, 28.13], [-3.88, 0.01, 28.74], [-1.97, 4.8, 28.44], [-3.9, 2.93, 28.85], [-9.71, 3.78, 7.07], [-9.72, 6.94, 7.76], [-0.0, 1.99, 7.53], [-9.71, 0.11, 7.43], [-0.0, 6.16, 9.45], [-0.01, 9.02, 9.57], [-9.71, 4.29, 9.68], [-11.65, 2.42, 10.09], [-9.71, 8.6, 11.77], [-9.71, 2.01, 12.09], [-11.66, 6.72, 12.09], [-9.71, 4.85, 12.4], [-7.77, 1.58, 14.13], [-11.66, 4.42, 14.44], [-9.71, 9.13, 14.44], [-11.66, 7.25, 14.75], [-9.71, 3.99, 16.48], [-9.71, 6.82, 16.8], [-11.66, 2.11, 16.8], [-9.71, 0.23, 17.11], [-7.77, 6.39, 18.84], [-11.66, 9.22, 19.15], [-9.71, 4.51, 19.15], [-11.66, 2.64, 19.46], [-9.71, 8.8, 21.19], [-9.71, 2.21, 21.5], [-11.66, 6.92, 21.5], [-9.71, 5.04, 21.82], [-7.77, 1.78, 23.54], [-11.66, 4.61, 23.86], [-9.71, 9.32, 23.86], [-11.65, 7.46, 24.17], [-9.7, 4.15, 25.84], [-9.67, 7.04, 26.15], [-11.65, 2.29, 26.17], [-9.72, 0.48, 26.57], [-7.81, 6.68, 28.3], [-1.04, 9.12, 28.95], [-9.71, 4.81, 28.34], [-0.01, 2.95, 28.87], [-3.01, 4.3, 40.93], [-6.16, 4.3, 40.58], [-4.33, 2.73, 38.53], [-1.61, 4.3, 38.11], [-5.61, 4.3, 36.09], [-2.9, 2.73, 35.69], [-6.93, 2.69, 33.62], [-4.22, 4.28, 33.31], [-2.45, 2.74, 31.16], [-5.56, 2.75, 30.88], [-8.84, 5.87, 40.93], [-0.33, 5.87, 40.58], [-10.15, 4.3, 38.53], [-7.44, 5.87, 38.11], [-11.43, 5.87, 36.09], [-8.73, 4.3, 35.69], [-1.06, 4.27, 33.78], [-9.99, 5.92, 33.21], [-8.15, 4.34, 31.28], [-11.4, 4.32, 31.1], [-3.01, 1.16, 40.93], [-6.16, 1.16, 40.58], [-4.33, 9.01, 38.53], [-1.61, 1.16, 38.11], [-5.61, 1.16, 36.09], [-2.9, 9.01, 35.69], [-6.95, 8.98, 33.62], [-4.2, 1.2, 33.29], [-2.47, 8.99, 31.26], [-5.52, 9.08, 30.95], [-8.84, 2.73, 40.93], [-0.33, 2.73, 40.58], [-10.15, 1.16, 38.53], [-7.44, 2.73, 38.11], [-11.43, 2.73, 36.09], [-8.73, 1.16, 35.69], [-1.08, 1.18, 33.62], [-10.0, 2.69, 33.25], [-8.24, 1.12, 31.08], [-11.35, 1.1, 30.85], [-3.01, 7.44, 40.93], [-6.16, 7.44, 40.58], [-4.33, 5.87, 38.53], [-1.61, 7.44, 38.11], [-5.61, 7.44, 36.09], [-2.9, 5.87, 35.69], [-6.92, 5.89, 33.67], [-4.19, 7.49, 33.36], [-2.34, 5.86, 31.5], [-5.34, 6.0, 31.05], [-8.84, 9.01, 40.93], [-0.33, 9.01, 40.58], [-10.15, 7.44, 38.53], [-7.44, 9.01, 38.11], [-11.43, 9.01, 36.09], [-8.73, 7.44, 35.69], [-1.02, 7.47, 33.67], [-10.01, 8.99, 33.24], [-8.19, 7.42, 30.95], [-11.39, 7.38, 30.73]], "relaxed_positions_A": [[-5.83, 3.78, 7.07], [-5.83, 6.94, 7.76], [-7.77, 1.99, 7.53], [-5.83, 0.11, 7.43], [-7.77, 6.16, 9.45], [-7.78, 9.02, 9.57], [-5.83, 4.29, 9.68], [-7.77, 2.42, 10.09], [-5.83, 8.6, 11.77], [-5.83, 2.01, 12.09], [-7.77, 6.72, 12.09], [-5.83, 4.85, 12.4], [-3.89, 1.58, 14.13], [-7.77, 4.42, 14.44], [-5.83, 9.13, 14.44], [-7.77, 7.25, 14.75], [-5.83, 3.99, 16.48], [-5.83, 6.82, 16.8], [-7.77, 2.11, 16.8], [-5.83, 0.23, 17.11], [-3.89, 6.39, 18.84], [-7.77, 9.22, 19.15], [-5.83, 4.51, 19.15], [-7.77, 2.64, 19.46], [-5.83, 8.8, 21.19], [-5.83, 2.21, 21.5], [-7.77, 6.92, 21.5], [-5.83, 5.04, 21.82], [-3.89, 1.78, 23.54], [-7.77, 4.61, 23.86], [-5.83, 9.32, 23.86], [-7.76, 7.45, 24.18], [-5.85, 4.18, 25.79], [-5.76, 7.14, 26.39], [-7.77, 2.24, 26.2], [-5.82, 0.44, 26.58], [-3.98, 6.5, 28.61], [-9.7, 9.07, 29.2], [-5.92, 4.71, 28.3], [-7.83, 2.88, 28.9], [-1.94, 3.78, 7.07], [-1.95, 6.94, 7.76], [-3.89, 1.99, 7.53], [-1.94, 0.11, 7.43], [-3.89, 6.16, 9.45], [-3.89, 9.02, 9.57], [-1.94, 4.29, 9.68], [-3.88, 2.42, 10.09], [-1.94, 8.6, 11.77], [-1.94, 2.01, 12.09], [-3.89, 6.72, 12.09], [-1.94, 4.85, 12.4], [0.0, 1.58, 14.13], [-3.89, 4.42, 14.44], [-1.94, 9.13, 14.44], [-3.89, 7.25, 14.75], [-1.94, 3.99, 16.48], [-1.94, 6.82, 16.8], [-3.89, 2.11, 16.8], [-1.94, 0.23, 17.11], [0.0, 6.39, 18.84], [-3.89, 9.22, 19.15], [-1.94, 4.51, 19.15], [-3.89, 2.64, 19.46], [-1.94, 8.8, 21.19], [-1.94, 2.21, 21.5], [-3.89, 6.92, 21.5], [-1.94, 5.04, 21.82], [0.0, 1.78, 23.54], [-3.89, 4.61, 23.86], [-1.94, 9.32, 23.86], [-3.9, 7.44, 24.19], [-1.96, 4.17, 25.83], [-2.02, 7.03, 26.19], [-3.92, 2.28, 26.17], [-1.96, 0.45, 26.54], [-0.03, 6.59, 28.11], [-3.89, 0.0, 28.86], [-1.97, 4.76, 28.37], [-3.89, 2.91, 28.83], [-9.71, 3.78, 7.07], [-9.72, 6.94, 7.76], [-0.0, 1.99, 7.53], [-9.71, 0.11, 7.43], [-0.0, 6.16, 9.45], [-0.01, 9.02, 9.57], [-9.71, 4.29, 9.68], [-11.65, 2.42, 10.09], [-9.71, 8.6, 11.77], [-9.71, 2.01, 12.09], [-11.66, 6.72, 12.09], [-9.71, 4.85, 12.4], [-7.77, 1.58, 14.13], [-11.66, 4.42, 14.44], [-9.71, 9.13, 14.44], [-11.66, 7.25, 14.75], [-9.71, 3.99, 16.48], [-9.71, 6.82, 16.8], [-11.66, 2.11, 16.8], [-9.71, 0.23, 17.11], [-7.77, 6.39, 18.84], [-11.66, 9.22, 19.15], [-9.71, 4.51, 19.15], [-11.66, 2.64, 19.46], [-9.71, 8.8, 21.19], [-9.71, 2.21, 21.5], [-11.66, 6.92, 21.5], [-9.71, 5.04, 21.82], [-7.77, 1.78, 23.54], [-11.66, 4.61, 23.86], [-9.71, 9.32, 23.86], [-11.65, 7.45, 24.17], [-9.71, 4.15, 25.79], [-9.63, 7.11, 26.22], [-11.66, 2.28, 26.18], [-9.73, 0.47, 26.55], [-7.8, 6.65, 28.35], [-1.04, 9.13, 28.98], [-9.7, 4.79, 28.29], [-0.0, 2.94, 28.87], [-3.01, 4.31, 40.99], [-6.15, 4.31, 40.64], [-4.32, 2.74, 38.59], [-1.61, 4.31, 38.17], [-5.6, 4.31, 36.15], [-2.9, 2.74, 35.75], [-6.93, 2.71, 33.67], [-4.21, 4.3, 33.36], [-2.45, 2.77, 31.22], [-5.54, 2.77, 30.92], [-8.84, 5.88, 40.99], [-0.33, 5.88, 40.64], [-10.15, 4.31, 38.59], [-7.44, 5.88, 38.17], [-11.43, 5.88, 36.15], [-8.72, 4.31, 35.75], [-1.06, 4.27, 33.79], [-9.98, 5.93, 33.26], [-8.14, 4.34, 31.27], [-11.4, 4.33, 31.09], [-3.01, 1.17, 40.99], [-6.15, 1.17, 40.64], [-4.32, 9.02, 38.59], [-1.61, 1.17, 38.17], [-5.6, 1.17, 36.15], [-2.9, 9.02, 35.75], [-6.94, 9.01, 33.7], [-4.2, 1.2, 33.35], [-2.48, 9.02, 31.29], [-5.53, 9.07, 31.02], [-8.84, 2.74, 40.99], [-0.33, 2.74, 40.64], [-10.15, 1.17, 38.59], [-7.44, 2.74, 38.17], [-11.43, 2.74, 36.15], [-8.72, 1.17, 35.75], [-1.08, 1.19, 33.68], [-9.99, 2.7, 33.3], [-8.24, 1.14, 31.14], [-11.35, 1.11, 30.91], [-3.01, 7.45, 40.99], [-6.15, 7.45, 40.64], [-4.32, 5.88, 38.59], [-1.61, 7.45, 38.17], [-5.6, 7.45, 36.15], [-2.9, 5.88, 35.75], [-6.93, 5.93, 33.7], [-4.19, 7.49, 33.39], [-2.37, 5.88, 31.46], [-5.38, 5.96, 31.05], [-8.84, 9.02, 40.99], [-0.33, 9.02, 40.64], [-10.15, 7.45, 38.59], [-7.44, 9.02, 38.17], [-11.43, 9.02, 36.15], [-8.72, 7.45, 35.75], [-1.03, 7.48, 33.69], [-10.0, 9.0, 33.33], [-8.19, 7.45, 31.01], [-11.39, 7.41, 30.74]], "largest_force_eV_per_A": 0.022}, "notes_on_the_results": {"warnings": ["The Fermi level has reached r²SCAN's own conduction band, whose carriers hold it back, so the barriers are less sure. The edges are read just behind the relaxed atoms.", "The joined cell has rearranged, moving an atom of Ag in AgScSe₂ by 2.1 Å, and another search could end elsewhere."]}, "run_times": ["structure search with the learned potential PET-MAD and D3 (180 atoms): 384 s on 16 vCPUs (AMD EPYC).", "r²SCAN+rVV10 potentials and edges of a bulk crystal in our DFT code (4 atoms): 3 s on 16 vCPUs (AMD EPYC).", "HSE06 band edges of a bulk crystal in our DFT code (4 atoms): 14 s on 16 vCPUs (AMD EPYC).", "r²SCAN+rVV10 relaxation of a slab in our DFT code, 3 runs (60 to 180 atoms): 67 to 690 s each on 16 vCPUs (Intel Xeon).", "r²SCAN+rVV10 single point of a slab in our DFT code (180 atoms): 216 s on 60 vCPUs (AMD EPYC).", "r²SCAN+rVV10 single point of a slab in our DFT code, 2 runs (60 to 120 atoms): 46 to 317 s each on 16 vCPUs (Intel Xeon)."]}